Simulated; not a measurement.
{"formula": "ZrZnGe", "space_group": "I4/mmm", "property": "Bader charges", "method": {"name": "r²SCAN, with Bader's analysis of the density", "program": "our DFT code", "known_error": "In our tests on over 100 crystals, our DFT code's and VASP's mean charges of an element differed by 0.01 e in the median, and by about 0.3 e at most, in perchlorates, where our DFT code's match a calculation with all the electrons."}, "notes": ["A Bader charge is not an oxidation state: in a salt it's usually smaller, and in an alloy it also counts how the atoms share the space.", "Our own script averages the atoms' charges, and gives any maximum of the density on a bond between two like atoms of a non-metal or metalloid to those atoms.", "Electrons between the atoms, as in an electride, count as an atom's unless the density has a maximum there."], "caution": "The crystal's structure or ground state is in some doubt; see the notes after the results.", "values": {"mean_charges_e": {"Zr": 1.42, "Zn": -0.09, "Ge": -1.33}, "mean_basin_volumes_Å3": {"Zr": 15.2, "Zn": 14.5, "Ge": 22.4}}, "structure": {"cell": {"a": 3.89, "c": 13.758}, "sites": [["Zr", "4e", 0, 0, 0.1629], ["Zn", "4c", 0, 0.5, 0], ["Ge", "4e", 0, 0, 0.3601]], "relaxed_in": "r²SCAN", "starting_structure": "a guess, made by putting other elements into another crystal's structure, and relaxing or resizing it with learned potentials"}, "ground_state": {"method": "r²SCAN", "program": "our DFT code", "energy_above_hull_meV_per_atom": 0, "magnetic_order": "none"}, "notes_on_the_results": {"notes": ["The remaining notes are on the crystal's structure and ground state.", "Learned potentials relaxed some other structures of this formula and put them higher, and DFT didn't calculate them, so one may still be lower."]}, "run_times": {"this_property": ["Our DFT code, r²SCAN single point with Bader charges (6 atoms, 972 k-points): 16 s on 4 vCPUs (AMD EPYC)."]}}